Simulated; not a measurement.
{"property": "ideal tensile strength", "host": "RuSi", "host_structure": "B2", "load": "tension along [1 1 1]", "hydrostatic_pressure_GPa": -2, "series": ["The ideal strength of B2 RuSi in tension along [1 1 1], by pressure"], "definition": "The crystal is stretched along [1 1 1], which is z, with its atoms and the other five stresses relaxed. The x axis is along [1 -1 0]. The pressure, which is negative in tension, is applied first and kept. Strains are from that state, and stresses are beyond it. The ideal strength is the first peak of the true stress against the engineering strain, along a path that keeps the cell's periodicity and the symmetry that the load leaves. It is an upper bound for a crystal with no defects, and real ones usually fail far below it.", "method": "r²SCAN, PBEsol and RPBE each relaxed the crystal and followed its own path, in VASP 6.6.1 (a patched build), in a cell of 2 atoms with 6,750 k-points and Methfessel–Paxton smearing of 0.2 eV. All values are from plane waves to 600 eV and the PAW datasets Ru_sv_GW and Si. Stresses were corrected for the basis's Pulay stress. An optimiser of ours relaxed whatever the load's symmetry leaves free, until what was left should change the stress by about 1% or 0.02 GPa, though a point, even the peak, can be some 6% high where the crystal is about to give way. The highest point was then nudged, within that symmetry, and relaxed again more tightly. A fall of under 2% or 0.12 GPa isn't counted as a peak. The peak is the highest calculated point, so its strain can be off by half a step, and its stress can be about 2% low. The runs had no spin, and at the highest stress a start from parallel moments found no lower state. r²SCAN's path was tested near its highest stress, and further back if it was unstable there. The test took the phonons by finite displacements (Phonopy), at the 16 wavevectors of a supercell of 32 atoms with 200 k-points, and long waves in every direction from the elastic constants under that stress. It misses instabilities at other wavevectors, and any that has healed by that strain. Wavevectors are in the conventional cell's reciprocal vectors. A long wave's stiffness isn't given where a phonon at Γ is imaginary. There is no spin–orbit coupling, zero-point motion or temperature.", "known_errors": "Values of this sort haven't been checked against measurements. In a sample of cases, a finer k-mesh with less smearing moved most peaks by under 1%, but several metals' by up to 7%. Where a curve pauses, the mesh can also decide whether that pause counts as the first peak, and so change the value severalfold. Single points in a second code, our DFT code, on the same structures gave most peak stresses within 2%, and all over 1 GPa within 6%. A metal's first slope is less certain than its peak. ", "peak_stress_GPa": {"r2SCAN": 20.3, "PBEsol": 21.0, "RPBE": 17.5}, "agreement": "The methods span 3.5 GPa, or 18% of their mean size.", "strain_at_the_peak_percent": {"r2SCAN": 22.5, "PBEsol": 27.5, "RPBE": 30.0}, "how_the_path_ends": {"r2SCAN, PBEsol and RPBE": "The stress passes through a smooth peak."}, "earlier_instability": "In r²SCAN the path becomes unstable at about 7.3% strain and 13.0 GPa, which is 64% of its highest stress, by a soft phonon at Γ. Beyond that the crystal would leave this path. It may fail there, or turn into a less symmetric form that carries more, which wasn't followed.", "unstrained_crystal": {"space_group": "Pm-3m (221)", "conventional_cell_to_which_the_indices_refer": {"r2SCAN": {"a_ang": 2.92}, "PBEsol": {"a_ang": 2.918}, "RPBE": {"a_ang": 2.957}}, "structure_r2SCAN": {"cell_ang": [[2.065, 1.192, 1.686], [-2.065, 1.192, 1.686], [0.0, -2.384, 1.686]], "atoms_ang": ["Ru 0.000 0.000 0.000", "Si 0.000 0.000 2.529"]}}, "path_r2SCAN": {"columns": ["strain_percent", "stress_GPa", "enthalpy_meV_per_atom", "volume_change_percent", "strain_along_x_percent", "strain_along_y_percent", "the_Ru–Si_bond_that_stretches_most_ang"], "rows": ["0.0 | 0.0 | 0.0 | 0.0 | 0.0 | 0.0 | 2.529", "1.0 | 1.94 | 0.7 | 0.3 | -0.4 | -0.4 | 2.554", "2.5 | 5.01 | 4.7 | 0.8 | -0.9 | -0.9 | 2.592", "5.0 | 9.57 | 18.6 | 1.7 | -1.6 | -1.6 | 2.656", "7.5 | 13.3 | 40.0 | 2.7 | -2.2 | -2.2 | 2.719", "10.0 | 16.2 | 67.3 | 3.8 | -2.9 | -2.9 | 2.782", "12.5 | 18.1 | 98.7 | 4.9 | -3.4 | -3.4 | 2.845", "15.0 | 19.3 | 132.5 | 6.0 | -4.0 | -4.0 | 2.908", "17.5 | 20.0 | 167.5 | 7.0 | -4.6 | -4.6 | 2.972", "20.0 | 20.3 | 202.8 | 8.0 | -5.1 | -5.1 | 3.035", "22.5 | 20.3 | 238.1 | 9.1 | -5.6 | -5.6 | 3.098", "25.0 | 20.3 | 273.1 | 10.1 | -6.2 | -6.2 | 3.161", "27.5 | 20.1 | 307.4 | 11.0 | -6.7 | -6.7 | 3.225", "30.0 | 19.9 | 341.1 | 12.0 | -7.2 | -7.2 | 3.288", "32.5 | 19.7 | 374.1 | 12.9 | -7.7 | -7.7 | 3.351"]}, "tests_of_stability_r2SCAN": {"columns": ["strain_percent", "lowest_phonon", "stiffness_of_the_softest_long_wave_GPa"], "rows": ["5.0 | 2.80 THz at q = (0, 0.5, 0.5) | 75.2", "7.5 | 0.97i THz at Γ | –", "10.0 | 2.88i THz at Γ | –", "17.5 | 4.34i THz at Γ | –"]}, "path_PBEsol_strain_percent_and_stress_GPa": "0.0 0.0; 1.0 2.02; 2.5 5.09; 5.0 9.6; 7.5 13.3; 10.0 16.1; 12.5 18.2; 15.0 19.4; 17.5 20.2; 20.0 20.6; 22.5 20.8; 25.0 20.9; 27.5 21.0; 30.0 21.0; 32.5 20.8; 35.0 20.8; 37.5 20.7; 40.0 20.6; 42.5 20.3", "path_RPBE_strain_percent_and_stress_GPa": "0.0 0.0; 1.0 1.69; 2.5 4.18; 5.0 7.9; 7.5 11.0; 10.0 13.3; 12.5 14.9; 15.0 16.0; 17.5 16.6; 20.0 17.0; 22.5 17.2; 25.0 17.4; 27.5 17.5; 30.0 17.5; 32.5 17.5; 35.0 17.5; 37.5 17.5; 40.0 17.4; 42.5 17.3; 45.0 16.9", "at_the_highest_stress_r2SCAN": {"space_group": "R-3m (166)", "stresses_xx_yy_zz_yz_xz_xy_GPa_tension_positive": [0.0, 0.0, 20.3, 0.0, 0.0, 0.0], "bonds_in_the_cell_with_their_lengths_unstrained_and_here_ang": ["2 Ru–Si: 2.53 to 3.10", "3 Ru–Ru: 2.92 to 3.05", "3 Si–Si: 2.92 to 3.05", "6 Ru–Si: 2.53 to 2.48"], "structure": {"cell_ang": [[1.948, 1.125, 2.065], [-1.948, 1.125, 2.065], [0.0, -2.25, 2.065]], "atoms_ang": ["Ru 0.000 0.000 0.000", "Si 0.000 0.000 3.098"]}}, "run_times": ["r²SCAN relaxation of the crystal, in VASP, 2 runs (2 atoms): 69 to 210 s each on 16 vCPUs (AMD EPYC).", "r²SCAN relaxations along the path, in VASP (2 atoms): 659 s on 16 vCPUs (AMD EPYC).", "r²SCAN single point at the peak, and a trial of moments, in VASP (2 atoms): 103 s on 16 vCPUs (AMD EPYC).", "r²SCAN phonons and stiffness of the unstrained crystal, in VASP (32 atoms): 1,200 s on 32 vCPUs (AMD EPYC).", "r²SCAN phonons and stiffness of the strained crystal, in VASP, 4 runs (32 atoms): 2,182 to 3,800 s each on 32 vCPUs (AMD EPYC, Intel Xeon).", "PBEsol relaxation of the crystal, in VASP (2 atoms): 23 s on 16 vCPUs (Intel Xeon).", "PBEsol relaxations along the path, in VASP (2 atoms): 384 s on 16 vCPUs (AMD EPYC).", "RPBE relaxation of the crystal, in VASP (2 atoms): 28 s on 16 vCPUs (AMD EPYC).", "RPBE relaxations along the path, in VASP (2 atoms): 491 s on 16 vCPUs (AMD EPYC)."]}